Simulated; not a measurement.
{"material": "Fm-3m LaS(100) on Amm2 BaTiO₃(100)", "family": "metals on semiconductors and insulators", "design": {"substrate": "BaTiO3 Amm2", "film": "LaS", "fit": 1}, "method": "One abrupt interface between two stoichiometric slabs in vacuum, at 0 K, with the film strained to the substrate. Indices are on the axes of each space group's standard setting. Each crystal was relaxed beforehand in r²SCAN+rVV10 in VASP. The learned potential PET-MAD ranked its faces and endings, and with D3 chose the arrangement, and but for magnetic metals and some other magnets set the film's thinning and inner displacements and each slab's far face, which DFT holds as they are. r²SCAN+rVV10 in our DFT code (PAW, 480 eV, dipole correction) relaxed up to 6 Å on each side of the interface, and the same atoms of each slab alone, for up to three pairs of endings. The values are those of the pair with the highest work of separation less the cost of its two cuts, which is the potential's less what the bare slabs gain in DFT. Band edges are those of the unstrained bulk crystals in HSE06, plus any spin–orbit shift from r²SCAN in VASP, lined up by the atoms' potentials in each slab's middle, and followed to the interface along any field there.", "check_against_measurements": {"summary": "The barriers were compared with published measurements on 249 pairs, whatever face was measured and with a pair's two barriers related by its measured gap, and were 0.45 eV off for electrons and 0.53 for holes (root mean square), with the largest misses on wide gaps. Their differences between two substrates under one metal beat predicting none, though for electrons only narrowly without the gaps of over 5 eV, but those between two metals on one substrate didn't: they were 0.44 eV off against 0.38, though 70% of those measured at 0.2 eV or more had the right sign. The works were compared with those of 62 pairs, mostly from liquid drops on ceramics or glass and then raised by 28% (the median by which the solid metals' calculated surface energies exceed their liquids' measured surface tensions), and were 0.76 J/m² too high on average, most of all on nitrides, SiC and diamond, and their differences were worse than predicting none (1.04 against 0.54 J/m²). The dipole is unchecked. Where two metals' barriers were calculated to differ by 0.65 eV or more, the measured difference was typically a third of that, so a ranking of metals is the calculation's, and may not hold in real contacts. The 25 electron barriers that were calculated at 0.6 eV or less, with 1.5 eV or more for holes, were 0.5 eV too low on average. About a fifth of the library was added after this comparison: most of its magnets, ordered alloys and semimetals, every crystal of over 24 atoms, and those with Pr, Nd or a noble gas. Eleven electron barriers with those metals, seven of them Cr's, were then 0.77 eV off, or 0.43 without Cr on BN, which was 2.2 eV too low. Three more were stopped unfinished.", "properties": {"electron barrier": {"bar": "missed, with an error in a change of substrate of 0.63 eV, against a bar of 0.40 and 1.31 for predicting no change", "least_change_taken_as_resolved": "0.65 eV"}, "hole barrier": {"bar": "missed, with an error in a change of substrate of 0.80 eV, against a bar of 0.40 and 1.71 for predicting no change", "least_change_taken_as_resolved": "0.8 eV"}}, "failed": {"a barrier's change between two metals on one substrate": "an error of 0.44 eV, against a bar of 0.40 and 0.38 for predicting no change", "work of separation": "an error in a change of 1.04 J/m², against a bar of 0.45 and 0.54 for predicting no change"}}, "warnings": ["Nothing tests how far the two crystals would react in time, or whether this interface could be grown. Other faces, endings or oxygen contents can give very different values."], "caution": "Some of these results are doubtful; see the notes after them.", "substrate": {"formula": "BaTiO3", "space_group": "Amm2", "lattice_lengths_A": [3.972, 5.668, 5.683], "face": "(100)", "cells_in_the_ending": 1, "outer_planes_before_relaxing": "TiO₂, BaO at 2.0 Å", "on_the_relaxed_bare_face": "each element's outermost atom lies at a depth of 0.0 Å for O, 0.1 Å for Ti and 1.9 Å for Ba", "hse06_gap_eV": 3.52, "r2scan_rvv10_gap_without_spin_orbit_coupling_eV": 2.44, "spin_orbit_coupling_included": true, "bare_ionisation_energy_eV": 7.5, "bare_electron_affinity_eV": 3.99}, "film": {"formula": "LaS", "space_group": "Fm-3m", "lattice_lengths_A": [5.866, 5.866, 5.866], "face": "(100)", "cells_in_the_ending": 1, "outer_planes_before_relaxing": "LaS, LaS at 2.9 Å", "on_the_relaxed_bare_face": "each element's outermost atom lies at a depth of 0.0 Å for S and 0.3 Å for La", "note": "The lattice lengths are the unstrained crystal's, and the bare levels the strained film's.", "bare_work_function_eV": 2.13}, "fit": "1 cell of LaS(100) on 1 of BaTiO₃(100), with [01-1] along [011], in 16.1 Å² and 33 atoms; the film is strained by −3.1% and −3.4% in the plane and +1.1% along its normal", "values": {"electron_barrier_eV": 0.18, "hole_barrier_eV": 3.34, "work_of_separation_J_per_m2": 3.01, "shortest_distance_across_A": 2.57, "interface_dipole_eV": -2.04}, "standard_errors": {"electron_barrier_eV": 0.2, "hole_barrier_eV": 0.2, "interface_dipole_eV": 0.2}, "definitions": {"electron_barrier_eV": "The substrate's conduction edge less the Fermi level.", "hole_barrier_eV": "The Fermi level less the substrate's valence edge.", "work_of_separation_J_per_m2": "The energy to part the interface into two relaxed slabs, with the film still strained.", "shortest_distance_across_A": "The shortest distance between an atom of the substrate and one of the film.", "interface_dipole_eV": "How far joining raises the film's levels against the substrate's, from where a common vacuum level puts them.", "standard_errors": "Rough allowances for tied endings, a field in a slab, charge in r²SCAN's bands or a semimetal's gap on the k-mesh. They aren't statistical, and leave out the method's own error."}, "search": ["the learned potential PET-MAD, with D3's dispersion, relaxed 32 placings of 2 pairs of endings, and has a work of separation of 3.08 J/m² for this one", "BaTiO₃ ends, before relaxing and in one cell of its face, in TiO₂, BaO at 2.0 Å", "LaS ends, before relaxing and in one cell of its face, in LaS, LaS at 2.9 Å"], "other_endings": [], "bonding": "shortest distance across 2.57 Å (La–O, the film's atom first); contacts within 1.17 times their covalent radii and 0.7 Å of both atoms' shortest: La–O 24.8 per nm² at 2.57 Å, S–Ti 6.2 per nm² at 2.69 Å", "structure": {"cell_A": [[4.013, 0.0, 0.0], [0.011, 4.013, 0.0], [0.0, 0.0, 43.2]], "symbols": "Ba O Ti O O Ba O Ti O O Ba O Ti O O Ba O Ti O O Ba O Ti O O La S La S La S La S", "substrate_atoms": 25, "positions_from_the_learned_potential_A": [[0.02, 4.01, 7.0], [2.07, 2.06, 6.96], [1.98, 1.97, 8.85], [2.05, 0.07, 8.86], [0.07, 2.05, 8.86], [0.01, 0.0, 10.9], [2.07, 2.06, 10.89], [1.97, 1.97, 12.86], [2.06, 0.08, 12.86], [0.09, 2.06, 12.86], [0.01, 0.01, 14.85], [2.07, 2.06, 14.85], [1.97, 1.97, 16.83], [2.06, 0.08, 16.83], [0.09, 2.06, 16.83], [0.01, 0.01, 18.82], [2.07, 2.06, 18.82], [2.03, 2.03, 20.74], [2.04, 0.04, 20.84], [0.05, 2.04, 20.84], [0.03, 0.03, 22.72], [2.05, 2.04, 22.86], [2.05, 2.04, 24.71], [2.04, 0.03, 24.95], [0.04, 2.04, 24.95], [2.05, 2.04, 35.97], [0.04, 0.03, 36.24], [0.04, 0.03, 33.14], [2.05, 2.04, 33.14], [2.05, 2.04, 30.25], [0.04, 0.03, 30.05], [0.04, 0.03, 26.58], [2.05, 2.04, 27.38]], "relaxed_positions_A": [[0.02, 4.01, 7.0], [2.07, 2.06, 6.96], [1.98, 1.97, 8.85], [2.05, 0.07, 8.86], [0.07, 2.05, 8.86], [0.01, 0.0, 10.9], [2.07, 2.06, 10.89], [1.97, 1.97, 12.86], [2.06, 0.08, 12.86], [0.09, 2.06, 12.86], [0.01, 0.01, 14.85], [2.07, 2.06, 14.85], [1.97, 1.97, 16.83], [2.06, 0.08, 16.83], [0.09, 2.06, 16.83], [0.01, 0.01, 18.82], [2.07, 2.06, 18.82], [2.04, 2.04, 20.75], [2.04, 0.04, 20.85], [0.04, 2.04, 20.85], [0.03, 0.03, 22.72], [2.05, 2.04, 22.89], [2.05, 2.04, 24.73], [2.04, 0.03, 24.99], [0.04, 2.04, 24.99], [2.05, 2.04, 35.97], [0.04, 0.04, 36.24], [0.04, 0.03, 33.14], [2.05, 2.04, 33.13], [2.05, 2.04, 30.3], [0.04, 0.03, 30.0], [0.04, 0.03, 26.6], [2.05, 2.04, 27.42]], "largest_force_eV_per_A": 0.037}, "notes_on_the_results": {"known_limit": "Against measurements of liquid metals on crystals with a gap, this method's works of separation did worse than predicting no change. They are those of ideal, clean faces, and can be many times the measured ones, above all on diamond, SiC and nitrides. ", "warnings": ["The Fermi level has reached r²SCAN's own conduction band, whose carriers hold it back, so the barriers are less sure. The edges are read just behind the relaxed atoms."]}, "run_times": ["structure search with the learned potential PET-MAD and D3 (33 atoms): 122 s on 16 vCPUs (Intel Xeon).", "r²SCAN+rVV10 potentials and edges of a bulk crystal in our DFT code (5 atoms): 17 s on 16 vCPUs (Intel Xeon).", "HSE06 band edges of a bulk crystal in our DFT code (5 atoms): 19 s on 16 vCPUs (Intel Xeon).", "r²SCAN+rVV10 relaxation of a slab in our DFT code, 3 runs (8 to 33 atoms): 19 to 71 s each on 16 vCPUs (AMD EPYC, Intel Xeon).", "r²SCAN+rVV10 single point of a slab in our DFT code, 3 runs (8 to 33 atoms): 10 to 125 s each on 16 vCPUs (AMD EPYC, Intel Xeon)."]}